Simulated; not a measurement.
{"formula": "TlCO3", "space_group": "R-3", "property": "band gap", "method": {"name": "HSE06, without phonons or spin–orbit coupling, but for the values that name the coupling", "program": "dft", "known_error": "In our tests on 150 semiconductors to which it gave 1 to 4 eV, HSE06 missed the measured gap by 0.3 eV on average, and was up to about 1 eV too narrow in ionic ones."}, "notes": ["HSE06's band edges were sought on its k-mesh, at points where the ground state's bands lie at or near their edges, and where its own levels pointed to a narrower gap. So a place that symmetry doesn't fix is usually taken from those bands, and is only rough.", "The change that spin–orbit coupling makes to the gap is from HSE06 made self-consistent with it.", "Coordinates of k are in the reciprocal axes of the conventional cell."], "structure": {"cell": {"a": 5.027, "c": 20.104}, "sites": [["Tl", "3a", 0, 0, 0], ["Tl", "3b", 0, 0, 0.5], ["C", "6c", 0, 0, 0.2288], ["O", "18f", 0.0092, 0.2603, 0.2303]], "relaxed_in": "r²SCAN", "starting_structure": "a guess, made by putting other elements into another crystal's structure, and relaxing or resizing it with learned potentials"}, "values": {"band_gap_eV": 3.03, "gap_type": "indirect", "valence_top_at": "zone-boundary point k = (0, 0.5, 1)", "conduction_bottom_at": "zone-boundary point k = (0, 0, 1.5)", "least_direct_gap_eV": 3.86, "least_direct_gap_at": "near k = (0.11, −0.04, 1.5)", "band_gap_with_spin_orbit_eV": 3.03, "least_direct_gap_with_spin_orbit_eV": 3.87}, "ground_state": {"method": "r²SCAN", "program": "dft", "energy_above_hull_meV_per_atom": 0, "band_gap_eV": 2.16, "band_gap_with_spin_orbit_eV": 2.16, "magnetic_order": "none"}, "run_times": {"this_property": ["HSE06 single point with band energies, 2 runs (10 atoms): 9 s (32 k-points, bands at 1 k-point) and 14 s (81 k-points, bands at 4 k-points) on 16 vCPUs (AMD EPYC).", "HSE06+SOC single point with band energies (10 atoms, 32 k-points, bands at 1 k-point): 32 s on 16 vCPUs (AMD EPYC).", "Together these used 15 vCPU-minutes."]}}